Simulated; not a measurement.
{"property": "ideal shear strength", "host": "Ge", "host_structure": "diamond-cubic", "load": "shear on (1 1 1) along [1 1 -2]", "guest": "O on 1 of 16 Ge sites", "cell": "Ge15O", "series": ["The ideal strength of diamond-cubic Ge in shear on (1 1 1) along [1 1 -2], with a guest on 1 of 16 Ge sites", "The ideal strength of diamond-cubic Ge in shear on (1 1 1) along [1 1 -2], by its share of O on Ge sites"], "definition": "The crystal's (1 1 1) planes, whose normal is z, are sheared evenly towards [1 1 -2], which is x, with its atoms and the other five stresses relaxed. The guests form an ordered, neutral superlattice, whether or not so much would dissolve. Its planes of guests can set the peak, so a random solution's strength may be quite different. The ideal strength is the first peak of the true stress against the engineering strain, along a path that keeps the cell's periodicity and the symmetry that the load leaves. It is an upper bound for a crystal with no defects, and real ones usually fail far below it.", "method": "r²SCAN, PBEsol and RPBE each relaxed the crystal and followed its own path, in VASP 6.6.1 (a patched build), in a cell of 16 atoms with 216 k-points and Gaussian smearing of 0.1 eV. All values are from plane waves to 600 eV and the PAW datasets Ge_d_GW and O_GW_new. Stresses were corrected for the basis's Pulay stress. An optimiser of ours relaxed whatever the load's symmetry leaves free, until what was left should change the stress by about 1% or 0.02 GPa, though a point, even the peak, can be some 6% high where the crystal is about to give way. The highest point was then nudged, within that symmetry, and relaxed again more tightly. A fall of under 2% or 0.1 GPa isn't counted as a peak. The peak is the highest calculated point, so its strain can be off by half a step, and its stress can be about 2% low. HSE06 is a single point at r²SCAN's peak, on 8 k-points. Its stress is the slope of its energy along that path, with r²SCAN's change to the finer mesh added, so it only estimates its own peak. The runs had no spin, and at the highest stress a start from parallel moments found no lower state. With no load, the cell was also relaxed from a shake, which lowered it by 0.49 eV and was kept. It was then relaxed with each unlike bond of the guest pulled open by 1 Å, and with two open, which found nothing over 0.01 eV lower. The pure host's path, on its own usual k-mesh, was tested near its highest stress, and further back if it was unstable there. The test took the phonons by finite displacements (Phonopy), at the 16 wavevectors of a supercell of 32 atoms with 64 k-points, and long waves in every direction from the elastic constants under that stress. It misses instabilities at other wavevectors, and any that has healed by that strain. Wavevectors are in the conventional cell's reciprocal vectors. Gaps are those on the k-mesh. There is no spin–orbit coupling, zero-point motion or temperature.", "known_errors": "Values of this sort haven't been checked against measurements. In a sample of cases, a finer k-mesh with less smearing moved most peaks by under 1%, but several metals' by up to 7%. Where a curve pauses, the mesh can also decide whether that pause counts as the first peak, and so change the value severalfold. Single points in a second code, our DFT code, on the same structures gave most peak stresses within 2%, and all over 1 GPa within 6%. Where PBEsol's peak was estimated in the same way as HSE06's, as a test, it missed that functional's own by 1% at the median, but by over 10% in a few cases. ", "doubts": ["Some of these results are doubtful; see the notes after them."], "peak_stress_GPa": {"r2SCAN": 4.56, "PBEsol": 3.47, "RPBE": 3.55, "HSE06": 4.95}, "agreement": "The methods span 1.48 GPa, or 36% of their mean size.", "strain_at_the_peak_percent": {"r2SCAN": 24.5, "PBEsol": 21.0, "RPBE": 24.5}, "how_the_path_ends": {"r2SCAN, PBEsol and RPBE": "The stress passes through a smooth peak."}, "earlier_instability": "Whether a distortion that the path forbids sets in earlier wasn't tested. In r²SCAN, in the pure host, no tested phonon or long wave is clearly unstable at a strain of 24.5%, where the stress is 98% of its highest.", "pure_host_peak_stress_on_the_same_k_points_GPa": {"r2SCAN": 6.19, "PBEsol": 4.73, "RPBE": 4.94}, "change_from_the_pure_host_percent": {"r2SCAN": -26.3, "PBEsol": -26.6, "RPBE": -28.1}, "agreement_on_the_change": "The methods agree on the sign. They span 1.8 percentage points, or 7% of their mean size.", "unstrained_crystal": {"space_group": "Imm2 (44)", "conventional_cell_to_which_the_indices_refer_as_a_mean_over_the_supercell": {"r2SCAN": {"a_ang": 5.748, "b_ang": 5.615, "c_ang": 5.615, "alpha": 88.8}, "PBEsol": {"a_ang": 5.724, "b_ang": 5.609, "c_ang": 5.609, "alpha": 88.91}, "RPBE": {"a_ang": 5.897, "b_ang": 5.76, "c_ang": 5.76, "alpha": 88.69}}, "volume_that_the_guest_adds_good_to_about_1_r2SCAN_ang3": -4.3, "structure_r2SCAN": {"cell_ang": [[-2.347, 3.947, 6.579], [-2.141, -4.086, 6.579], [4.613, -0.07, 6.579]], "atoms_ang": ["Ge 0.014 -0.019 2.784", "Ge 2.365 -0.020 3.344", "Ge 2.616 0.034 5.802", "Ge -1.109 -2.085 3.344", "Ge -1.275 -2.281 5.802", "Ge 1.206 -2.024 6.533", "Ge 1.251 -2.101 8.986", "Ge -1.202 2.025 3.245", "Ge -1.004 1.692 5.637", "Ge 1.213 1.917 6.573", "Ge 1.105 1.906 9.032", "Ge -2.260 -0.149 6.573", "Ge -2.199 -0.058 9.032", "Ge 0.083 -0.135 9.892", "Ge 0.051 -0.082 12.351", "O -0.219 0.371 -0.303"]}}, "path_r2SCAN": {"columns": ["strain_percent", "stress_GPa", "energy_meV_per_atom", "volume_change_percent", "strain_along_z_percent", "the_Ge–Ge_bond_that_stretches_most_ang", "gap_eV"], "rows": ["0.0 | 0.0 | 0.0 | 0.0 | 0.0 | 2.599 | 0.53", "1.4 | 0.46 | 0.4 | 0.0 | 0.0 | 2.607 | 0.51", "3.5 | 1.15 | 2.9 | 0.0 | 0.0 | 2.618 | 0.43", "7.0 | 2.15 | 11.1 | 0.0 | 0.1 | 2.637 | 0.28", "10.5 | 3.01 | 24.1 | 0.0 | 0.2 | 2.656 | 0.12", "14.0 | 3.69 | 41.0 | 0.0 | 0.3 | 2.676 | 0.12", "17.5 | 4.17 | 60.9 | -0.2 | 0.4 | 2.696 | 0.0", "21.0 | 4.46 | 82.7 | -0.4 | 0.4 | 2.717 | 0.0", "24.5 | 4.56 | 105.6 | -0.6 | 0.5 | 2.739 | 0.0", "28.0 | 4.56 | 128.8 | -1.3 | 0.3 | 2.755 | 0.0", "31.5 | 4.36 | 151.9 | -2.3 | 0.0 | 2.759 | 0.0"]}, "path_PBEsol_strain_percent_and_stress_GPa": "0.0 0.0; 1.4 0.42; 3.5 1.02; 7.0 1.88; 10.5 2.57; 14.0 3.07; 17.5 3.38; 21.0 3.47; 22.8 3.38; 24.5 2.65", "path_RPBE_strain_percent_and_stress_GPa": "0.0 0.0; 1.4 0.38; 3.5 0.92; 7.0 1.72; 10.5 2.39; 14.0 2.9; 17.5 3.28; 21.0 3.5; 24.5 3.55; 28.0 3.5; 31.5 3.29", "at_the_highest_stress_r2SCAN": {"space_group": "P1 (1)", "stresses_xx_yy_zz_yz_xz_xy_GPa_tension_positive": [0.02, 0.02, 0.03, 0.01, 4.56, -0.01], "bonds_in_the_cell_with_their_lengths_unstrained_and_here_ang": ["1 Ge–Ge: 2.60 to 2.74", "1 Ge–Ge: 2.42 to 2.51", "1 Ge–Ge: 2.44 to 2.51", "1 Ge–Ge: 2.46 to 2.53", "1 Ge–Ge: 2.42 to 2.48", "2 Ge–Ge: 2.44 to 2.50", "1 Ge–Ge: 2.45 to 2.51", "15 more sets", "2 Ge–O: 1.86 to 1.84", "1 Ge–Ge: 2.42 to 2.39", "1 Ge–Ge: 2.60 to 2.55"], "structure": {"cell_ang": [[-0.667, 4.067, 6.61], [-0.443, -4.158, 6.61], [6.068, -0.046, 6.61]], "atoms_ang": ["Ge 0.876 0.071 2.762", "Ge 3.166 0.014 3.477", "Ge 3.841 0.061 5.835", "Ge -0.192 -2.045 3.295", "Ge 0.150 -2.374 5.783", "Ge 2.729 -2.082 6.659", "Ge 3.550 -2.112 9.026", "Ge -0.374 2.111 3.270", "Ge 0.392 1.689 5.590", "Ge 2.635 2.037 6.661", "Ge 3.331 2.007 9.080", "Ge -0.632 -0.206 6.625", "Ge 0.173 -0.006 9.011", "Ge 2.497 -0.107 9.959", "Ge 3.087 -0.047 12.395", "O -0.450 0.342 -0.344"]}}, "gaps_there_on_HSE06's_mesh_eV": {"HSE06": 0.0, "r2SCAN": 0.0}, "notes_on_the_results": {"doubts": ["HSE06's estimate is rough, since on its coarser k-mesh the same estimate of r²SCAN's own stress is 30% off.", "The guest's cell distorts with no load, and only one of that distortion's orientations to the load was followed."]}, "run_times": ["r²SCAN relaxation of the crystal, in VASP, 2 runs (2 atoms): 35 to 154 s each on 16 vCPUs (AMD EPYC).", "r²SCAN relaxations of the crystal with its guest, in VASP (16 atoms): 6,985 s on 32 vCPUs (AMD EPYC).", "r²SCAN relaxation of the crystal, in VASP, 2 runs (16 atoms): 5,038 to 9,084 s each on 32 vCPUs (Intel Xeon).", "r²SCAN relaxations along the path, in VASP, 11 runs (16 atoms): 2,432 to 12,502 s each on 32 vCPUs (AMD EPYC, Intel Xeon).", "r²SCAN relaxations along the path, in VASP, 7 runs (2 atoms): 726 to 1,581 s each on 16 vCPUs (AMD EPYC, Intel Xeon).", "r²SCAN phonons and stiffness of the unstrained crystal, in VASP (32 atoms): 3,230 s on 32 vCPUs (AMD EPYC).", "r²SCAN phonons and stiffness of the strained crystal, in VASP (32 atoms): 5,854 s on 32 vCPUs (Intel Xeon).", "r²SCAN single point at the peak, and a trial of moments, in VASP (16 atoms): 2,402 s on 32 vCPUs (AMD EPYC).", "HSE06 single point at the peak, in VASP (16 atoms): 1,842 s on 32 vCPUs (Intel Xeon).", "r²SCAN single point at the peak, in VASP (16 atoms): 108 s on 32 vCPUs (AMD EPYC).", "PBEsol relaxation of the crystal, in VASP (16 atoms): 4,080 s on 32 vCPUs (Intel Xeon).", "PBEsol relaxations along the path, in VASP, 8 runs (16 atoms): 1,866 to 8,926 s each on 32 vCPUs (AMD EPYC, Intel Xeon).", "PBEsol relaxation of the crystal, in VASP (2 atoms): 47 s on 16 vCPUs (AMD EPYC).", "PBEsol relaxations along the path, in VASP (2 atoms): 526 s on 16 vCPUs (AMD EPYC).", "RPBE relaxation of the crystal, in VASP (16 atoms): 2,113 s on 32 vCPUs (Intel Xeon).", "RPBE relaxations along the path, in VASP, 10 runs (16 atoms): 1,390 to 5,592 s each on 32 vCPUs (AMD EPYC, Intel Xeon).", "RPBE relaxation of the crystal, in VASP (2 atoms): 286 s on 16 vCPUs (AMD EPYC).", "RPBE relaxations along the path, in VASP (2 atoms): 551 s on 16 vCPUs (AMD EPYC)."]}